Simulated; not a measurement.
{"formula": "Fr3TiTe3", "space_group": "C2/m", "property": "magnetic ground state among collinear orders", "method": {"name": "r²SCAN+rVV10", "program": "dft", "known_error": "On insulators without a U in our tests, it told rightly whether a magnet has a net moment or is an antiferromagnet in 124 of 135, missed measured ordered moments by 0.4 μB on average, and gave an order to 9 of 22 that really have none."}, "notes": ["The moments are spins alone, and a site's is that within a sphere whose radius is about 0.4 of its atom's shortest bond.", "The values with spin–orbit coupling rest on a further run, with no atom moved and the spins started along c. All the others leave it out.", "Nearly all the compounds of Fr from which the hull is built are copies of like elements' compounds, so a missing competing phase is likelier than usual.", "Without a U, the gap in r²SCAN+rVV10 of a compound with moments on an open d shell can be several times too narrow."], "caution": "Some of these results are doubtful; see the notes after them.", "values": {"magnetic_order": "antiferromagnetic", "kind_of_order_is_decided_in_this_method": true, "net_moment_μB_per_formula_unit": 0.0, "site_moments_μB": {"Ti": [0.47, -0.47]}, "with_spin_orbit": {"sizes_of_spin_moments_μB": {"Ti": 0.47}}, "without_it_on_the_same_k_points": {"sizes_of_spin_moments_μB": {"Ti": 0.47}}, "list_of_orders": [{"order": "spins opposed in all of the Ti–Ti pairs at 3.03 Å, none at 8.19 Å and all at 8.30 Å", "energy_meV_per_magnetic_atom": -7.3}, {"order": "the ground state's order (spins opposed in all of the Ti–Ti pairs at 3.03 Å, all at 8.19 Å and all at 8.30 Å)", "energy_meV_per_magnetic_atom": -7.2}, {"order": "spins opposed in all of the Ti–Ti pairs at 3.03 Å, all at 8.19 Å and none at 8.30 Å", "energy_meV_per_magnetic_atom": -7.2}, {"order": "spins opposed in all of the Ti–Ti pairs at 3.03 Å, half at 8.19 Å and all at 8.30 Å", "energy_meV_per_magnetic_atom": -7.2}, {"order": "no moments", "energy_meV_per_magnetic_atom": 0}]}, "structure": {"cell": {"a": 9.83, "b": 14.213, "c": 9.767, "beta": 107.99}, "sites": [["Fr", "4g", 0, 0.1596, 0], ["Fr", "4h", 0, 0.3018, 0.5], ["Fr", "4i", 0.3875, 0, 0.134], ["Ti", "4i", 0.1337, 0, 0.6378], ["Te", "4i", 0.1424, 0, 0.3651], ["Te", "8j", 0.2307, 0.3499, 0.2234]], "relaxed_in": "r²SCAN+rVV10", "starting_structure": "a guess, made by putting other elements into another crystal's structure, with its cell estimated from like compounds, by learned potentials and a fit to DFT's volumes"}, "ground_state": {"method": "r²SCAN+rVV10", "program": "dft", "energy_above_hull_meV_per_atom": 0}, "notes_on_the_results": {"notes": ["By their coarse meshes of k-points, the list's energies can be several meV off.", "Spins are opposed in all of the Ti–Ti pairs at 3.13 Å. The spins form alternating (001) layers, 2.6 to 6.7 Å apart.", "This is the lowest state found from 19 collinear starts. The list's distances and energies, per Ti, are from rougher runs with fewer k-points, on the structure relaxed from parallel spins. With the two compared states relaxed and with the full k-points, this state lies 10.8 meV per Ti below the state without moments. The list leaves out further states, from −7.2 up."]}}